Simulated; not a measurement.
{"property": "how strain changes a point defect's energies", "host": "polar Hf0.5Zr0.5O2 with its cations ordered", "formula": "HfZrO4", "defect": "La on a site of Hf paired with Mg on a site of Hf", "symbol": "La_Hf–Mg_Hf", "method": "Plane-wave PAW DFT, in a supercell of 144 sites with one k-point away from Γ, Gaussian smearing of 0.01 eV and no symmetry, at 0 K and without vibrations, dispersion or spin–orbit coupling. Each charge starts from its own lowest site, structure and spin, which a search of many sites, rebonded shapes and random moves had found in r²SCAN and HSE06, without strain and with an older build. HSE06 relaxed the atoms to 0.005 eV/Å without strain, and to 0.01 at each strain of the series. DD-r²SCAN and r²SCAN each moved the atoms again, without strain. Each method has its own lattice and elastic constants, and its cutoff's middle is 510 eV in HSE06, 570 eV in DD-r²SCAN and 570 eV in r²SCAN. DD-r²SCAN is a dielectric-dependent global hybrid on r²SCAN, whose 20.5% of exact exchange is the inverse of r²SCAN's optical permittivity. Each relaxed cell was searched for lower electronic states. A strained one starts from the unstrained structure and magnetic order, so another form may come lower under strain. Dipoles come from the stress less the perfect supercell's, averaged over the defect's own symmetry. Charged formation energies have Kumagai and Oba's correction, with r²SCAN's static permittivity and its slope in the strain. Their dipoles take the band edge's own slope, in place of the program's estimated offset.", "known_error": "Against measurements, and as a share of their mean size, HSE06 missed the volumes of 12 dopants in Si, Ge, GaAs and diamond by 20% on average, the pressure shifts of 16 levels in Si, Ge, GaAs and InP by 19%, and the traceless dipoles of 6 defects in Si and diamond by 26%, with every clear sign right. Most of those levels' shifts are largely the band's own. No other host was checked, and so no oxide or nitride.", "definitions": "Strain and stress are positive in tension. The conventional cell's a lies along x and its b in the plane of x and y, and tensors are listed as xx, yy, zz, yz, xz and xy. The elastic dipole is minus the formation energy's slope in the strain, with the atoms' chemical potentials fixed. The relaxation volume is that energy's slope in the pressure, where 1 Å³ is 6.24 meV/GPa. It's the crystal's change of volume at a fixed number of sites. An atom's listed neighbours are only its nearest, and may leave out bonds that are over about a tenth longer. A charged defect's values depend on where its electrons go, and have the Fermi level tied to the valence band's top unless they name the conduction band. Where a strain splits either edge, dipoles and slopes take its mean, while the series takes the highest valence state and the lowest conduction one. Under biaxial strain the crystal is a film on the named plane with a free face, and under uniaxial stress a bar along the named direction with free sides, both by linear elasticity. The values hold only for the printed form and its copies under the host's symmetry. Any form on an unlike site or along an unlike bond wasn't strained, though it can lie close in energy and have slopes of the other sign.", "notes": ["At the charge -3: In the search this pair lay above its separated parts at every Fermi level, so it isn't bound, and would last only while they can't move.", "By the search it can also take the charge 0, +1 and +2, at which it wasn't strained."], "host_crystal": {"space_group": "Pc", "a_b_c_Å": {"HSE06": [5.256, 5.046, 5.072], "DD-r²SCAN": [5.242, 5.034, 5.059], "r²SCAN": [5.265, 5.051, 5.078]}, "β_in_HSE06_degrees": 90.2, "volume_per_atom_Å3": {"HSE06": 11.21, "DD-r²SCAN": 11.13, "r²SCAN": 11.25}, "bulk_modulus_GPa": {"HSE06": 215, "DD-r²SCAN": 227, "r²SCAN": 214}, "elastic_constants_in_HSE06_GPa": {"C11": 370, "C12": 141, "C13": 105, "C22": 415, "C23": 132, "C25": 3, "C33": 406, "C35": 3, "C44": 95, "C46": -2, "C55": 88, "C66": 130}, "band_gap_eV": {"HSE06": 5.63, "DD-r²SCAN": 6.36, "r²SCAN": 4.47}, "gap_under_pressure_meV_per_GPa": {"HSE06": 10.9, "DD-r²SCAN": 13.5, "r²SCAN": 13.0}, "dipole_to_add_per_unit_charge_for_the_conduction_band_in_HSE06_eV": [-0.3, 3.6, 4.3, 0.0, 0.6, 0.0]}, "states": [{"charge": -1, "net_spin_μB": 0, "structure_in_HSE06": {"point_group_within_0.1_Å": "1", "in_words": "One La has 6 O at 2.20 to 2.45 Å and 1 O at 2.98 Å, and lies on a site of Hf, which in the perfect crystal has 7 neighbours at a mean 2.15 Å. One Mg has 7 O at 1.99 to 2.39 Å, and lies 0.31 Å from a site of Hf, which in the perfect crystal has 7 neighbours at a mean 2.15 Å. The host's other largest moves are O by 0.89 Å, O by 0.39 Å and O by 0.31 Å.", "nearest_atoms_Å": ["La -1.34 -1.42 -0.07", "Mg 1.34 1.42 0.07", "O -0.13 2.19 1.17", "O 1.29 -0.31 -0.93", "O 2.57 2.59 1.20", "O 2.44 2.53 -1.40", "O -2.22 0.41 -0.92", "O 1.87 0.18 1.84", "O 2.73 -0.05 -0.89", "O -2.78 -2.63 1.23", "O -0.72 -0.49 1.99", "O -0.10 -2.90 -1.44", "O -0.32 2.23 -1.43", "O 0.01 -2.95 1.25", "O -2.98 -2.62 -1.43"]}, "Bader_charges_and_volumes_in_HSE06": "La +2.18 e and 16.9 Å³; Mg +1.77 e and 4.7 Å³; the perfect host's Hf +2.78 e and 9.7 Å³; the perfect host's O -1.38 e and 11.9 Å³; the perfect host's Zr +2.74 e and 9.8 Å³", "elastic_dipole_eV": {"HSE06": [6.2, 22.7, 23.8, -1.8, 0.5, -5.7], "DD-r²SCAN": [6.6, 23.1, 24.2, -1.6, 0.6, -6.4], "r²SCAN": [6.0, 22.1, 23.5, -1.6, 0.5, -6.1]}, "relaxation_volume_Å3": {"HSE06": 12.5, "DD-r²SCAN": 12.4, "r²SCAN": 12.5}, "relaxation_volume_with_the_Fermi_level_at_the_conduction_band_Å3": {"HSE06": 10.8, "DD-r²SCAN": 10.2, "r²SCAN": 10.4}, "slopes_of_the_formation_energy": {"meV_per_%_of_biaxial_strain": {"(0 0 1)": {"HSE06": -150, "DD-r²SCAN": -151, "r²SCAN": -140}}, "meV_per_%_of_strain_under_uniaxial_stress": {"[1 0 0]": {"HSE06": 43, "DD-r²SCAN": 46, "r²SCAN": 47}}}}, {"charge": -3, "net_spin_μB": 0, "structure_in_HSE06": {"point_group_within_0.1_Å": "1", "in_words": "One La has 7 O at 2.22 to 2.50 Å and 1 O at 2.96 Å, and lies 0.22 Å from a site of Hf, which in the perfect crystal has 7 neighbours at a mean 2.15 Å. One Mg has 6 O at 2.03 to 2.39 Å, and lies 0.15 Å from a site of Hf, which in the perfect crystal has 7 neighbours at a mean 2.15 Å. The host's other largest moves are O by 0.38 Å, O by 0.37 Å and O by 0.30 Å.", "nearest_atoms_Å": ["Mg -1.28 1.24 0.05", "La 1.28 -1.23 -0.05", "O 0.35 0.57 -0.95", "O -2.13 -0.43 -0.81", "O -2.63 2.29 1.19", "O -0.58 0.20 1.76", "O 0.02 2.70 1.20", "O -0.08 -2.53 1.30", "O 3.29 -0.31 -0.87", "O -2.82 2.37 -1.38", "O 2.03 -0.33 2.02", "O -0.29 -2.52 -1.40", "O 2.57 -2.85 -1.39", "O 2.72 -2.80 1.28", "O 0.00 2.98 -1.47"]}, "Bader_charges_and_volumes_in_HSE06": "La +2.17 e and 16.1 Å³; Mg +1.77 e and 4.9 Å³", "elastic_dipole_eV": {"HSE06": [12.8, 28.8, 26.0, -3.4, 1.4, 2.3], "DD-r²SCAN": [14.0, 30.1, 27.0, -3.5, 1.3, 2.5], "r²SCAN": [13.1, 28.5, 26.1, -3.2, 1.1, 2.3]}, "relaxation_volume_Å3": {"HSE06": 16.2, "DD-r²SCAN": 16.4, "r²SCAN": 16.5}, "relaxation_volume_with_the_Fermi_level_at_the_conduction_band_Å3": {"HSE06": 11.0, "DD-r²SCAN": 9.9, "r²SCAN": 10.2}, "slopes_of_the_formation_energy": {"meV_per_%_of_biaxial_strain": {"(0 0 1)": {"HSE06": -264, "DD-r²SCAN": -278, "r²SCAN": -259}}, "meV_per_%_of_strain_under_uniaxial_stress": {"[1 0 0]": {"HSE06": -2, "DD-r²SCAN": -2, "r²SCAN": -1}}}}], "levels": [{"transition": "(-1/-3)", "notes": ["These charges' lowest forms are different centres, on unlike sites, along unlike axes or with their parts exchanged. So this level and its shifts hold only if the defect can move from one to the other."], "above_the_valence_band_eV": {"HSE06": 1.74, "DD-r²SCAN": 2.04, "r²SCAN": 0.89}, "growth_of_its_distance_from_the_valence_band_meV_per_GPa": {"HSE06": 11, "DD-r²SCAN": 13, "r²SCAN": 12}, "growth_of_its_distance_from_the_conduction_band_meV_per_GPa": {"HSE06": -1, "DD-r²SCAN": 1, "r²SCAN": 1}}], "agreement_of_the_methods": "Each of the defect's volumes and slopes has 3 methods. Of the 8 that aren't close to zero, they agree on every sign, and their range is a median 7% of the largest size. They agree on the order of the charges' volumes.", "series_in_HSE06": {"hydrostatic_pressure": {"volume_change_%": [-1.5, 0.0, 1.5], "pressure_GPa": [3.38, 0.0, -3.06], "band_gap_eV": [5.668, 5.627, 5.598], "charge_-1": {"change_in_formation_energy_meV": [251, 0, -254], "mean_distance_from_La_to_its_6_nearest_O_Å": [2.337, 2.346, 2.355], "mean_distance_from_Mg_to_its_5_nearest_O_Å": [2.076, 2.079, 2.081]}, "charge_-3": {"change_in_formation_energy_meV": [337, 0, -325], "mean_distance_from_La_to_its_6_nearest_O_Å": [2.353, 2.363, 2.374], "mean_distance_from_Mg_to_its_5_nearest_O_Å": [2.095, 2.108, 2.12]}, "(-1/-3)_between_different_centres_above_the_valence_band_eV": [1.782, 1.739, 1.704]}, "biaxial_strain_on_(0 0 1)": {"strain_%": [-2.0, -1.0, 0.0, 1.0, 2.0], "stress_GPa": [-10.21, -4.89, 0.0, 4.36, 8.01], "volume_change_per_unit_strain": 1.42, "band_gap_eV": [5.648, 5.638, 5.627, 5.625, 5.643], "rise_of_the_valence_top_beyond_its_mean_slope_meV": [0, -1, 0, -4, -19], "charge_-1": {"change_in_formation_energy_meV": [239, 137, 0, -158, -322], "mean_distance_from_La_to_its_6_nearest_O_Å": [2.334, 2.339, 2.346, 2.354, 2.364], "mean_distance_from_Mg_to_its_5_nearest_O_Å": [2.082, 2.08, 2.079, 2.077, 2.074]}, "charge_-3": {"change_in_formation_energy_meV": [488, 262, 0, -267, -509], "mean_distance_from_La_to_its_6_nearest_O_Å": [2.346, 2.354, 2.363, 2.373, 2.383], "mean_distance_from_Mg_to_its_5_nearest_O_Å": [2.084, 2.097, 2.108, 2.117, 2.124]}, "(-1/-3)_between_different_centres_above_the_valence_band_eV": [1.863, 1.801, 1.739, 1.684, 1.645]}, "uniaxial_stress_along_[1 0 0]": {"strain_%": [-1.0, 0.0, 1.0], "stress_GPa": [-3.24, 0.0, 2.98], "volume_change_per_unit_strain": 0.55, "band_gap_eV": [5.607, 5.627, 5.648], "charge_-1": {"change_in_formation_energy_meV": [-46, 0, 40], "mean_distance_from_La_to_its_6_nearest_O_Å": [2.343, 2.346, 2.348], "mean_distance_from_Mg_to_its_5_nearest_O_Å": [2.082, 2.079, 2.074]}, "charge_-3": {"change_in_formation_energy_meV": [1, 0, -9], "mean_distance_from_La_to_its_6_nearest_O_Å": [2.36, 2.363, 2.366], "mean_distance_from_Mg_to_its_5_nearest_O_Å": [2.107, 2.108, 2.108]}, "(-1/-3)_between_different_centres_above_the_valence_band_eV": [1.762, 1.739, 1.714]}}, "run_times": ["HSE06 relaxation and search for lower states of the perfect supercell, in the DFT code (144 atoms): 38 s on one H100.", "HSE06 relaxation and search for lower states, in the DFT code, 2 runs (144 atoms): 40 to 46 s each on one H100.", "HSE06 relaxations and searches for lower states under strain of the perfect supercell, in the DFT code, 2 runs (144 atoms): 71 to 140 s each on one H200.", "HSE06 relaxations and searches for lower states under strain of the perfect supercell, in the DFT code (144 atoms): 72 s on one H100.", "HSE06 relaxations and searches for lower states under strain, in the DFT code, 2 runs (144 atoms): 260 to 274 s each on one H100.", "DD-r²SCAN relaxation and search for lower states of the perfect supercell, in the DFT code (144 atoms): 51 s on one H100.", "DD-r²SCAN relaxation and search for lower states, in the DFT code, 2 runs (144 atoms): 50 to 52 s each on one H100.", "r²SCAN relaxation and search for lower states of the perfect supercell, in the DFT code (144 atoms): 185 s on 8 vCPUs (AMD EPYC).", "r²SCAN relaxation and search for lower states, in the DFT code, 2 runs (144 atoms): 292 to 458 s each on 8 vCPUs (AMD EPYC 9755)."]}